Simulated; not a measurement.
{"material": "P4₂/nmc HfO₂(100) on P6₃mc GaN(11-20)", "family": "junctions of semiconductors and insulators", "design": {"substrate": "GaN", "film": "HfO2 P4_2/nmc", "fit": 1}, "method": "One abrupt interface between two stoichiometric slabs in vacuum, at 0 K, with the film strained to the substrate. Indices are on the axes of each space group's standard setting. Each crystal was relaxed beforehand in r²SCAN+rVV10 in VASP. The learned potential PET-MAD ranked its faces and endings, and with D3 chose the arrangement, and but for magnetic metals and some other magnets set the film's thinning and inner displacements and each slab's far face, which DFT holds as they are. r²SCAN+rVV10 in our DFT code (PAW, 480 eV, dipole correction) relaxed up to 6 Å on each side of the interface, and the same atoms of each slab alone, for up to three pairs of endings. The values are those of the pair with the highest work of separation less the cost of its two cuts, which is the potential's less what the bare slabs gain in DFT. Band edges are those of the unstrained bulk crystals in HSE06, plus any spin–orbit shift from r²SCAN in VASP, lined up by the atoms' potentials in each slab's middle, and followed to the interface along any field there.", "check_against_measurements": {"summary": "The valence offsets were compared with published measurements on 103 pairs, whatever face was measured, and the conduction offsets on 40, many of them derived from measured gaps. They were 0.91 and 0.93 eV off (root mean square). Half of the valence offsets were within 0.38 eV, but 19 missed by over 1 eV, and the worst by 3.9 eV. Sorted afterwards, those with a face that is said to be made neutral by a partly filled plane, or with a warning of a field, did no better than predicting no change, and those with a gap of over 6 eV were about 1.2 eV off. The work and the dipole are unchecked. About a fifth of the library was added after this comparison: most of its magnets, ordered alloys and semimetals, every crystal of over 24 atoms, and those with Pr, Nd or a noble gas.", "properties": {"valence offset": {"bar": "missed, with a mean error in a change of 0.92 eV, against a bar of 0.35 and 1.76 for predicting no change", "least_change_taken_as_resolved": "0.95 eV"}, "conduction offset": {"bar": "missed, with a mean error in a change of 0.70 eV, against a bar of 0.35 and 1.42 for predicting no change", "least_change_taken_as_resolved": "0.95 eV"}}}, "warnings": ["Nothing tests how far the two crystals would react in time, or whether this interface could be grown. Other faces, endings or oxygen contents can give very different values."], "substrate": {"formula": "GaN", "space_group": "P6_3mc", "lattice_lengths_A": [3.182, 3.182, 5.183], "face": "(11-20)", "cells_in_the_ending": 1, "outer_planes_before_relaxing": "Ga₂N₂, Ga₂N₂ at 1.6 Å", "on_the_relaxed_bare_face": "each element's outermost atom lies at a depth of 0.0 Å for N and 0.2 Å for Ga", "hse06_gap_eV": 3.2, "r2scan_rvv10_gap_without_spin_orbit_coupling_eV": 2.32, "spin_orbit_coupling_included": true, "bare_ionisation_energy_eV": 6.63, "bare_electron_affinity_eV": 3.43}, "film": {"formula": "HfO2", "space_group": "P4_2/nmc", "lattice_lengths_A": [3.564, 3.564, 5.152], "face": "(100)", "cells_in_the_ending": 1, "outer_planes_before_relaxing": "HfO₂, HfO₂ at 1.8 Å", "on_the_relaxed_bare_face": "each element's outermost atom lies at a depth of 0.0 Å for O and 0.3 Å for Hf", "note": "The lattice lengths are the unstrained crystal's, and the bare levels the strained film's.", "hse06_gap_eV": 6.3, "r2scan_rvv10_gap_without_spin_orbit_coupling_eV": 5.16, "spin_orbit_coupling_included": true, "bare_ionisation_energy_eV": 6.99, "bare_electron_affinity_eV": 0.69}, "fit": "3 cells of HfO₂(100) on 2 of GaN(11-20), with [001] along [0001], in 57.1 Å² and 195 atoms; the film is strained by +3.1% and +0.6% in the plane and −1.7% along its normal", "values": {"valence_offset_eV": -1.89, "conduction_offset_eV": 1.22, "work_of_separation_J_per_m2": 1.55, "shortest_distance_across_A": 1.9, "interface_dipole_eV": -1.52, "alignment": "straddling (type I), with the lower conduction edge in GaN and the higher valence edge in GaN"}, "standard_errors": {}, "definitions": {"valence_offset_eV": "The film's valence edge less the substrate's.", "conduction_offset_eV": "The film's conduction edge less the substrate's.", "work_of_separation_J_per_m2": "The energy to part the interface into two relaxed slabs, with the film still strained.", "shortest_distance_across_A": "The shortest distance between an atom of the substrate and one of the film.", "interface_dipole_eV": "How far joining raises the film's levels against the substrate's, from where a common vacuum level puts them."}, "search": ["the learned potential PET-MAD, with D3's dispersion, relaxed 32 placings, and has a work of separation of 1.53 J/m² for this one", "GaN ends, before relaxing and in one cell of its face, in Ga₂N₂, Ga₂N₂ at 1.6 Å", "HfO₂ ends, before relaxing and in one cell of its face, in HfO₂, HfO₂ at 1.8 Å"], "other_endings": [], "bonding": "shortest distance across 1.90 Å (O–Ga, the film's atom first); contacts within 1.17 times their covalent radii and 0.7 Å of both atoms' shortest: O–Ga 7.0 per nm² at 1.90–1.97 Å, Hf–N 5.3 per nm² at 2.25–2.48 Å", "structure": {"cell_A": [[5.183, 0.0, 0.0], [0.0, 11.024, 0.0], [0.0, 0.0, 50.4]], "symbols": "Ga Ga N N Ga Ga N N Ga Ga N N Ga Ga N N Ga Ga N N Ga Ga N N Ga Ga N N Ga Ga N N Ga Ga N N Ga Ga N N Ga Ga N N Ga Ga N N Ga Ga N N Ga Ga N N Ga Ga N N Ga Ga N N Ga Ga N N Ga Ga N N Ga Ga N N Ga Ga N N Ga Ga N N Ga Ga N N Ga Ga N N Ga Ga N N Hf O O Hf O O Hf O O Hf O O Hf O O Hf O O Hf O O Hf O O Hf O O Hf O O Hf O O Hf O O Hf O O Hf O O Hf O O Hf O O Hf O O Hf O O Hf O O Hf O O Hf O O Hf O O Hf O O Hf O O Hf O O Hf O O Hf O O Hf O O Hf O O Hf O O Hf O O Hf O O Hf O O", "substrate_atoms": 96, "positions_from_the_learned_potential_A": [[5.06, 0.73, 6.86], [2.46, 4.78, 6.86], [3.25, 0.93, 6.63], [0.66, 4.57, 6.63], [5.18, 3.65, 8.18], [2.59, 1.86, 8.18], [3.23, 3.68, 8.22], [0.64, 1.84, 8.22], [5.18, 0.91, 9.84], [2.59, 4.6, 9.84], [3.22, 0.93, 9.81], [0.63, 4.58, 9.81], [5.18, 3.67, 11.4], [2.59, 1.84, 11.4], [3.23, 3.67, 11.4], [0.64, 1.84, 11.4], [5.18, 0.92, 12.99], [2.59, 4.59, 12.99], [3.23, 0.92, 12.99], [0.64, 4.59, 12.99], [5.18, 3.67, 14.59], [2.59, 1.84, 14.59], [3.23, 3.67, 14.59], [0.64, 1.84, 14.59], [5.18, 0.92, 16.18], [2.59, 4.59, 16.18], [3.23, 0.92, 16.18], [0.64, 4.59, 16.18], [5.18, 3.67, 17.77], [2.59, 1.84, 17.77], [3.23, 3.67, 17.77], [0.64, 1.84, 17.77], [0.01, 0.91, 19.37], [2.59, 4.61, 19.34], [3.24, 0.91, 19.33], [0.64, 4.6, 19.34], [5.18, 3.64, 20.92], [2.6, 1.85, 20.89], [3.23, 3.68, 20.89], [0.65, 1.8, 20.97], [0.04, 0.91, 22.66], [2.58, 4.63, 22.48], [3.28, 0.89, 22.43], [0.64, 4.59, 22.46], [5.06, 3.71, 24.0], [2.65, 1.95, 23.84], [3.2, 3.72, 23.99], [0.73, 1.99, 24.12], [5.06, 6.24, 6.86], [2.46, 10.3, 6.86], [3.25, 6.45, 6.63], [0.66, 10.09, 6.63], [5.18, 9.17, 8.18], [2.59, 7.37, 8.18], [3.23, 9.19, 8.22], [0.64, 7.35, 8.22], [5.18, 6.42, 9.84], [2.59, 10.11, 9.84], [3.22, 6.44, 9.81], [0.63, 10.09, 9.81], [5.18, 9.19, 11.4], [2.59, 7.35, 11.4], [3.23, 9.19, 11.4], [0.64, 7.35, 11.4], [5.18, 6.43, 12.99], [2.59, 10.11, 12.99], [3.23, 6.43, 12.99], [0.64, 10.11, 12.99], [5.18, 9.19, 14.59], [2.59, 7.35, 14.59], [3.23, 9.19, 14.59], [0.64, 7.35, 14.59], [5.18, 6.43, 16.18], [2.59, 10.11, 16.18], [3.23, 6.43, 16.18], [0.64, 10.11, 16.18], [5.18, 9.19, 17.77], [2.59, 7.35, 17.77], [3.23, 9.19, 17.77], [0.64, 7.35, 17.77], [0.0, 6.44, 19.36], [2.59, 10.11, 19.36], [3.23, 6.44, 19.34], [0.64, 10.09, 19.39], [5.18, 9.2, 21.01], [2.6, 7.37, 20.91], [3.22, 9.2, 20.95], [0.65, 7.37, 20.94], [0.03, 6.39, 22.52], [2.58, 10.13, 22.53], [3.26, 6.47, 22.49], [0.61, 10.04, 22.72], [5.01, 8.83, 24.23], [2.57, 7.5, 23.97], [3.12, 9.33, 24.18], [0.71, 7.08, 24.17], [1.17, 9.87, 43.46], [0.06, 0.68, 43.77], [2.48, 0.67, 43.73], [3.82, 0.68, 42.22], [4.99, 9.87, 41.96], [2.45, 9.86, 41.94], [1.56, 9.87, 40.05], [0.67, 0.68, 40.03], [3.24, 0.67, 40.2], [4.25, 0.68, 38.4], [0.05, 9.87, 38.4], [2.66, 9.87, 38.4], [1.62, 9.86, 36.65], [0.63, 0.67, 36.65], [3.2, 0.67, 36.65], [4.25, 0.68, 34.89], [0.05, 9.87, 34.9], [2.66, 9.87, 34.89], [1.62, 9.86, 33.14], [0.63, 0.67, 33.14], [3.2, 0.67, 33.14], [4.25, 0.68, 31.39], [0.05, 9.87, 31.39], [2.66, 9.87, 31.39], [1.64, 9.89, 29.61], [0.59, 0.81, 29.63], [3.18, 0.44, 29.69], [4.31, 0.73, 27.99], [5.13, 9.88, 28.38], [2.78, 9.82, 27.57], [1.94, 10.26, 25.86], [0.55, 0.58, 26.5], [2.92, 1.06, 25.57], [1.17, 2.52, 43.46], [0.06, 4.36, 43.77], [2.48, 4.35, 43.73], [3.82, 4.35, 42.22], [4.99, 2.52, 41.96], [2.45, 2.51, 41.94], [1.56, 2.52, 40.05], [0.67, 4.36, 40.03], [3.24, 4.35, 40.2], [4.25, 4.35, 38.4], [0.05, 2.52, 38.4], [2.66, 2.52, 38.4], [1.62, 2.51, 36.65], [0.63, 4.35, 36.65], [3.2, 4.34, 36.65], [4.25, 4.35, 34.89], [0.05, 2.52, 34.9], [2.66, 2.52, 34.89], [1.62, 2.51, 33.14], [0.63, 4.35, 33.14], [3.2, 4.34, 33.14], [4.25, 4.35, 31.39], [0.05, 2.52, 31.39], [2.66, 2.52, 31.39], [1.62, 2.61, 29.64], [0.63, 4.47, 29.57], [3.23, 4.23, 29.57], [4.24, 4.55, 27.81], [0.01, 2.68, 27.86], [2.57, 2.03, 27.94], [1.41, 2.45, 26.26], [0.3, 4.29, 25.82], [2.66, 4.21, 26.65], [1.17, 6.19, 43.46], [0.06, 8.03, 43.77], [2.48, 8.02, 43.73], [3.82, 8.03, 42.22], [4.99, 6.19, 41.96], [2.45, 6.19, 41.94], [1.56, 6.2, 40.05], [0.67, 8.03, 40.03], [3.24, 8.02, 40.2], [4.25, 8.03, 38.4], [0.05, 6.19, 38.4], [2.66, 6.19, 38.4], [1.62, 6.19, 36.65], [0.63, 8.02, 36.65], [3.2, 8.02, 36.65], [4.25, 8.03, 34.89], [0.05, 6.19, 34.9], [2.66, 6.19, 34.89], [1.62, 6.19, 33.14], [0.63, 8.02, 33.14], [3.2, 8.02, 33.14], [4.25, 8.03, 31.39], [0.05, 6.19, 31.39], [2.66, 6.19, 31.39], [1.66, 6.26, 29.65], [0.59, 7.94, 29.59], [3.18, 8.19, 29.6], [4.29, 8.15, 27.8], [0.22, 6.31, 27.59], [2.84, 6.31, 28.0], [1.66, 5.92, 26.19], [0.36, 8.97, 26.04], [3.18, 7.14, 25.74]], "relaxed_positions_A": [[5.06, 0.73, 6.86], [2.46, 4.78, 6.86], [3.25, 0.93, 6.63], [0.66, 4.57, 6.63], [5.18, 3.65, 8.18], [2.59, 1.86, 8.18], [3.23, 3.68, 8.22], [0.64, 1.84, 8.22], [5.18, 0.91, 9.84], [2.59, 4.6, 9.84], [3.22, 0.93, 9.81], [0.63, 4.58, 9.81], [5.18, 3.67, 11.4], [2.59, 1.84, 11.4], [3.23, 3.67, 11.4], [0.64, 1.84, 11.4], [5.18, 0.92, 12.99], [2.59, 4.59, 12.99], [3.23, 0.92, 12.99], [0.64, 4.59, 12.99], [5.18, 3.67, 14.59], [2.59, 1.84, 14.59], [3.23, 3.67, 14.59], [0.64, 1.84, 14.59], [5.18, 0.92, 16.18], [2.59, 4.59, 16.18], [3.23, 0.92, 16.18], [0.64, 4.59, 16.18], [5.18, 3.67, 17.77], [2.59, 1.84, 17.77], [3.23, 3.67, 17.77], [0.64, 1.84, 17.77], [0.0, 0.91, 19.37], [2.59, 4.6, 19.34], [3.24, 0.91, 19.33], [0.64, 4.59, 19.35], [5.17, 3.64, 20.92], [2.59, 1.85, 20.89], [3.23, 3.68, 20.9], [0.64, 1.79, 20.98], [0.03, 0.91, 22.66], [2.57, 4.62, 22.49], [3.27, 0.89, 22.43], [0.63, 4.59, 22.47], [5.04, 3.71, 24.0], [2.64, 1.95, 23.84], [3.18, 3.72, 24.01], [0.72, 1.99, 24.13], [5.06, 6.24, 6.86], [2.46, 10.3, 6.86], [3.25, 6.45, 6.63], [0.66, 10.09, 6.63], [5.18, 9.17, 8.18], [2.59, 7.37, 8.18], [3.23, 9.19, 8.22], [0.64, 7.35, 8.22], [5.18, 6.42, 9.84], [2.59, 10.11, 9.84], [3.22, 6.44, 9.81], [0.63, 10.09, 9.81], [5.18, 9.19, 11.4], [2.59, 7.35, 11.4], [3.23, 9.19, 11.4], [0.64, 7.35, 11.4], [5.18, 6.43, 12.99], [2.59, 10.11, 12.99], [3.23, 6.43, 12.99], [0.64, 10.11, 12.99], [5.18, 9.19, 14.59], [2.59, 7.35, 14.59], [3.23, 9.19, 14.59], [0.64, 7.35, 14.59], [5.18, 6.43, 16.18], [2.59, 10.11, 16.18], [3.23, 6.43, 16.18], [0.64, 10.11, 16.18], [5.18, 9.19, 17.77], [2.59, 7.35, 17.77], [3.23, 9.19, 17.77], [0.64, 7.35, 17.77], [0.0, 6.44, 19.36], [2.59, 10.1, 19.36], [3.23, 6.44, 19.35], [0.64, 10.09, 19.39], [5.18, 9.2, 21.01], [2.59, 7.36, 20.92], [3.23, 9.2, 20.96], [0.65, 7.37, 20.95], [0.02, 6.39, 22.53], [2.57, 10.13, 22.53], [3.26, 6.47, 22.5], [0.61, 10.04, 22.74], [5.01, 8.83, 24.23], [2.57, 7.5, 23.96], [3.12, 9.33, 24.18], [0.72, 7.07, 24.18], [1.16, 9.87, 43.44], [0.05, 0.68, 43.75], [2.47, 0.68, 43.71], [3.81, 0.68, 42.2], [4.98, 9.87, 41.95], [2.44, 9.87, 41.92], [1.55, 9.88, 40.03], [0.66, 0.69, 40.01], [3.23, 0.68, 40.19], [4.24, 0.68, 38.39], [0.04, 9.87, 38.39], [2.65, 9.87, 38.38], [1.61, 9.87, 36.63], [0.62, 0.68, 36.63], [3.19, 0.67, 36.63], [4.24, 0.68, 34.88], [0.04, 9.87, 34.88], [2.65, 9.87, 34.88], [1.61, 9.87, 33.13], [0.62, 0.68, 33.13], [3.19, 0.67, 33.13], [4.24, 0.68, 31.38], [0.04, 9.87, 31.38], [2.65, 9.87, 31.37], [1.63, 9.9, 29.6], [0.59, 0.8, 29.63], [3.17, 0.45, 29.68], [4.3, 0.73, 27.98], [5.12, 9.88, 28.38], [2.77, 9.82, 27.55], [1.93, 10.26, 25.85], [0.54, 0.58, 26.5], [2.91, 1.05, 25.57], [1.16, 2.52, 43.44], [0.05, 4.36, 43.75], [2.47, 4.35, 43.71], [3.81, 4.36, 42.2], [4.98, 2.52, 41.95], [2.44, 2.52, 41.92], [1.55, 2.53, 40.03], [0.66, 4.36, 40.01], [3.23, 4.35, 40.19], [4.24, 4.36, 38.39], [0.04, 2.52, 38.39], [2.65, 2.52, 38.38], [1.61, 2.52, 36.63], [0.62, 4.35, 36.63], [3.19, 4.35, 36.63], [4.24, 4.36, 34.88], [0.04, 2.52, 34.88], [2.65, 2.52, 34.88], [1.61, 2.52, 33.13], [0.62, 4.35, 33.13], [3.19, 4.35, 33.13], [4.24, 4.36, 31.38], [0.04, 2.52, 31.38], [2.65, 2.52, 31.37], [1.61, 2.61, 29.62], [0.62, 4.47, 29.57], [3.22, 4.23, 29.56], [4.23, 4.55, 27.79], [-0.0, 2.67, 27.87], [2.57, 2.03, 27.93], [1.4, 2.46, 26.26], [0.28, 4.31, 25.83], [2.63, 4.22, 26.65], [1.16, 6.2, 43.44], [0.05, 8.03, 43.75], [2.47, 8.03, 43.71], [3.81, 8.03, 42.2], [4.98, 6.2, 41.95], [2.44, 6.19, 41.92], [1.55, 6.2, 40.03], [0.66, 8.04, 40.01], [3.23, 8.02, 40.19], [4.24, 8.03, 38.39], [0.04, 6.2, 38.39], [2.65, 6.2, 38.38], [1.61, 6.19, 36.63], [0.62, 8.03, 36.63], [3.19, 8.02, 36.63], [4.24, 8.03, 34.88], [0.04, 6.2, 34.88], [2.65, 6.2, 34.88], [1.61, 6.19, 33.13], [0.62, 8.03, 33.13], [3.19, 8.02, 33.13], [4.24, 8.03, 31.38], [0.04, 6.2, 31.38], [2.65, 6.2, 31.37], [1.65, 6.26, 29.64], [0.59, 7.95, 29.61], [3.18, 8.19, 29.58], [4.27, 8.15, 27.78], [0.23, 6.32, 27.61], [2.84, 6.31, 27.99], [1.65, 5.93, 26.18], [0.34, 8.97, 26.05], [3.17, 7.14, 25.74]], "largest_force_eV_per_A": 0.016}, "run_times": ["structure search with the learned potential PET-MAD and D3 (195 atoms): 675 s on 16 vCPUs (AMD EPYC).", "r²SCAN+rVV10 potentials and edges of a bulk crystal in our DFT code, 2 runs (4 to 6 atoms): 4 to 6 s each on 16 vCPUs (AMD EPYC, Intel Xeon).", "HSE06 band edges of a bulk crystal in our DFT code, 2 runs (4 to 6 atoms): 7 to 9 s each on 16 vCPUs (AMD EPYC, Intel Xeon).", "r²SCAN+rVV10 relaxation of a slab in our DFT code, 3 runs (96 to 195 atoms): 80 to 1,044 s each on 16 vCPUs (AMD EPYC, Intel Xeon).", "r²SCAN+rVV10 single point of a slab in our DFT code, 3 runs (96 to 195 atoms): 34 to 205 s each on 16 vCPUs (AMD EPYC)."]}